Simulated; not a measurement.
{"property": "energy of a planar fault in a random alloy", "host": "Cu", "host_structure": "fcc", "alloy": "Cu(1−x)Au(x) at x = 0.25", "fault": "midpoint of the slip by 1/6[1 1 -2] on (1 1 1)", "series": ["The midpoint of the slip by 1/6[1 1 -2] on (1 1 1) in fcc Cu(1−x)Au(x)"], "definition": "The energy is the excess over the same cell before it slips, for each unit of area. The midpoint lies at or near the top of the slip's barrier. It's the mean over six planes, each slipped in turn, with no atoms changing places, and so with no segregation. The alloy is taken as random, in the host's structure, and needn't be stable so.", "method": "r²SCAN, with plane waves and PAW, in a leaning periodic cell of 72 atoms with no vacuum, and one fault in its 13 Å. The cell is a special quasirandom one of our own making, with as many guests in each plane, annealed so that their pairs, and the changes in those on slipping, are near a random alloy's. Its volume and atoms were relaxed. After each slip the atoms and the cell's height relaxed again, with each atomic plane's centre held sideways. The plane waves faded out smoothly about a cutoff of 450 eV, with Gaussian smearing of 0.2 eV, and energies are taken to zero width. It was relaxed on 3×3×2 k-points, and its energy is on 6×6×4. The DFT code's search for lower electronic states ran on each final structure, on the coarser mesh, and included magnetic ones. PBEsol and RPBE repeated every slip as single points on r²SCAN's structures, at 360 and 360 eV. The structures were scaled by 0.997 for PBEsol and 1.027 for RPBE, which brings the pure host to that functional's own volume. There is no spin–orbit coupling, and no vibration or temperature. r²SCAN took 3 such cells, from different seeds, and the energy is their mean. The other methods took the first alone, and add r²SCAN's change from that to the mean. The details below are the first's.", "known_errors": "The energy of slip hasn't been checked against measurements. Denser k-meshes moved three metallic alloys' energies by about 2 mJ/m² or less, which is up to a third of a small one. Six pure metals in this short cell were within 3 mJ/m² of their own records, which is 16% for Ag. Dilute cells from different seeds can be alike, and then understate the error. ", "fault_energy_mJ_per_m2": {"r2SCAN": 135, "PBEsol": 146, "RPBE": 117}, "agreement": "The methods agree on the sign. They span 29, or 22% of their mean size.", "by_cell_r2SCAN_mJ_per_m2": [134, 134, 135], "by_slip_mJ_per_m2": {"r2SCAN": [127, 139, 149, 106, 144, 141], "PBEsol": [138, 149, 157, 118, 157, 154], "RPBE": [111, 121, 126, 95.0, 122, 123]}, "standard_deviation_of_single_slips_r2SCAN_mJ_per_m2": 15.9, "at_the_fault_r2SCAN": {"on_the_coarser_mesh_mJ_per_m2": 139, "expansion_along_the_normal_ang": 0.06, "bonds_across_a_plane": {"Au–Au": {"count": 2.0, "mean_ang": 2.823}, "Au–Cu": {"count": 13.0, "mean_ang": 2.732}, "Cu–Cu": {"count": 16.7, "mean_ang": 2.647}}}, "before_the_slip_r2SCAN": {"a_ang": 3.744, "a_over_the_host's": 1.047, "bonds_in_the_cell": {"Au–Au": {"count": 26.0, "mean_ang": 2.793}, "Au–Cu": {"count": 164.0, "mean_ang": 2.675}, "Cu–Cu": {"count": 242.0, "mean_ang": 2.617}}, "mean_bader_charges_e": {"Au": -0.42, "Cu": 0.14}, "cell_ang": [[7.941, -4.585, 0.0], [0.0, 9.17, 0.0], [0.0, 0.0, 12.968]], "atoms_ang": ["Au 1.224 0.762 1.167", "Au 2.733 3.104 1.085", "Cu 4.060 0.819 1.043", "Cu 5.366 3.095 1.028", "Cu 6.651 0.821 0.982", "Cu -0.086 7.673 1.023", "Cu 1.383 5.310 1.035", "Cu 2.569 -1.617 1.111", "Cu 4.036 5.338 1.137", "Au 5.402 -1.518 1.070", "Cu 6.570 -3.880 1.097", "Cu 0.044 3.123 1.127", "Cu 2.594 1.598 3.334", "Cu 3.995 3.903 3.306", "Au 5.256 1.636 3.244", "Cu 6.623 3.916 3.251", "Au 0.066 6.133 3.076", "Cu 1.228 -0.662 3.294", "Cu 2.703 6.019 3.187", "Au 3.844 -0.759 3.222", "Cu 5.359 -3.119 3.243", "Cu 6.626 -0.824 3.241", "Cu -0.029 1.577 3.312", "Cu 1.377 3.777 3.251", "Cu -0.038 0.071 5.387", "Cu 1.383 2.235 5.390", "Cu 2.628 0.085 5.415", "Cu 3.947 2.328 5.443", "Cu 5.223 0.026 5.404", "Cu 6.558 2.371 5.414", "Au -0.009 4.493 5.353", "Au 1.341 6.940 5.390", "Cu 2.695 4.505 5.398", "Au 4.082 -2.388 5.452", "Cu 5.324 4.509 5.410", "Cu 6.657 -2.388 5.380", "Cu 1.388 0.708 7.495", "Cu 2.704 3.135 7.492", "Cu 3.879 0.820 7.453", "Cu 5.193 3.123 7.584", "Au 6.464 0.787 7.583", "Au -0.050 7.744 7.642", "Cu 1.381 5.337 7.599", "Cu 2.644 -1.544 7.546", "Cu 3.952 5.314 7.614", "Cu 5.323 -1.610 7.557", "Cu 6.498 -3.842 7.550", "Au 0.083 2.899 7.616", "Au 2.586 1.691 9.646", "Cu 4.003 3.903 9.729", "Cu 5.283 1.638 9.778", "Cu 6.557 3.813 9.790", "Cu -0.033 6.123 9.729", "Cu 1.280 -0.756 9.742", "Cu 2.629 6.076 9.641", "Au 3.956 -0.770 9.587", "Cu 5.329 -3.160 9.668", "Au 6.692 -0.818 9.898", "Cu -0.061 1.382 9.780", "Cu 1.369 3.959 9.760", "Cu -0.076 -0.025 11.869", "Cu 1.258 2.350 11.869", "Au 2.671 0.065 11.931", "Cu 4.047 2.358 11.860", "Cu 5.345 0.106 11.914", "Cu 6.561 2.296 11.870", "Cu 0.016 4.518 11.995", "Au 1.227 6.799 11.866", "Cu 2.654 4.497 11.822", "Au 4.040 -2.458 11.843", "Cu 5.352 4.497 11.891", "Cu 6.711 -2.419 11.944"]}, "run_times": ["r²SCAN relaxation of the perfect crystal, in the DFT code (1 atoms): 12 s on 8 vCPUs (AMD EPYC).", "r²SCAN relaxation and single point of the perfect alloy, in the DFT code, 3 runs (72 atoms): 703 to 918 s each on 16 vCPUs (AMD EPYC).", "r²SCAN relaxation and single point of the alloy, slipped on one plane, in the DFT code, 18 runs (72 atoms): 551 to 954 s each on 16 vCPUs (AMD EPYC).", "PBEsol search for the perfect crystal's volume, in the DFT code (1 atoms): 4 s on 8 vCPUs (AMD EPYC).", "PBEsol single points on r²SCAN's structures, in the DFT code, 7 runs (72 atoms): 187 to 247 s each on 16 vCPUs (AMD EPYC).", "RPBE search for the perfect crystal's volume, in the DFT code (1 atoms): 6 s on 8 vCPUs (AMD EPYC).", "RPBE single points on r²SCAN's structures, in the DFT code, 7 runs (72 atoms): 175 to 243 s each on 16 vCPUs (AMD EPYC)."]}